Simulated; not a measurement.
{"reaction": "Co(tmeda)Cl2 + NH2 → Co(CH3N(CH3)CH2CHN(CH3)CH3)Cl2 + NH3", "what": "Abstraction in the gas: NH2 takes H from C.", "abbreviations": {"tmeda": "tetramethylethylenediamine, C6H16N2"}, "about": "One reaction of two uncharged molecules in the gas. The first is a precursor for atomic layer or chemical vapour deposition, a fragment of one or the product of its earlier exchanges, and the other a co-reactant, etchant, by-product or radical that it may meet. Such reactions run where doses overlap, and are only analogues of those on a surface. The reaction was listed by rule, so the same pair may react faster in another way, and its molecules may never have been made. Each is taken as a monomer, though some, such as BH3 and many of Al's, dimerise. Formulas show which atoms are joined, and no multiple bonds.", "method": {"program": "PySCF 2.15.1, in Gaussian basis sets with density fitting. Elements beyond Kr have scalar-relativistic core potentials, and lighter ones no relativity.", "search": "The learned potential OrbMol-v2 searched each molecule's shapes, conformers and spins. It sought the path from random guesses with the bonds half made, and by drawing the free molecules together, and followed each saddle down on both sides. Isomers of one complex are taken to interconvert freely.", "structures": "The lowest few forms of each molecule and the lowest path's saddles were relaxed in ωB97X-D3(BJ), in def2-TZVP with def2-SVP on C and H. So were that path's intermediates, and the reactants' complex and the deepest one where the potential binds them by over 34 kJ/mol, in one whole spin. That functional also gave the harmonic vibrations (by finite differences), the dipoles, the Mayer bond orders and the Hirshfeld charges, whose free atoms are spherical, spin-restricted Hartree–Fock ones.", "energies": "Single points on those structures in def2-TZVPD, with no counterpoise correction. ωB97M-V is the main method, and each molecule has the spin that is lowest in it. Open shells are unrestricted, and so is a singlet saddle, pair's complex or molecule with a partly filled d shell, where ωB97X-D3(BJ) finds that lower. Those states were tested for stability only in that functional, from which the others start. The d⁰ molecules of Cr, Ru and Os were tested too, unless a doubt says otherwise, but are taken as open shells only where all four functionals prefer that by 8 kJ/mol or more, since exact exchange favours it. Other singlet molecules are restricted and untested. r²SCAN has no exact exchange, and usually puts barriers too low. Spin–orbit coupling is left out, but for the levels of free O, OH and halogen atoms, which are from separate first-order PBE0 runs in our DFT code.", "thermal_terms": "Ideal gases at 1 bar, of rigid rotors with unscaled harmonic vibrations, each in one conformer. The entropy of modes under about 100 cm⁻¹ is damped by Grimme's formula. All the methods share these terms.", "rates": "Transition-state theory from the free reactants over each saddle, with Eckart's tunnelling. That is in series with their meeting, as hard spheres 5 Å across, and with the products' parting, by detailed balance with such a meeting (or for a single product, with its falling apart at kT/h). They're forward rates, in the limit of high pressure, with any complex in a steady state. An error of 10 kJ/mol changes one eightfold at 300 °C. The shared entropies' error can be tenfold too, and isn't in the spread."}, "known_errors": ["Against measurements on small molecules, ωB97M-V missed three of our five marks. Its reaction enthalpies are off by 7 kJ/mol on average (8%) in 27 cases with no transition metal, which passed, and by 20 (24%) in 14 with one, which missed. Its 16 rates of abstraction are off threefold on average, which passed. Its 12 other rates are off twentyfold, and their changes between like cases by 106%, which missed. The worst are its only two of transition metals: Ti(NMe2)4 with NH3 is ten million times too slow, for no known reason, and Fe(CO)4 with H2, which changes spin, 20,000 times too fast. Its 20 activation energies are off by 7 kJ/mol (42%), which missed. In that order CCSD(T), which lacks that Ti case, is off by 6%, 16%, elevenfold, eightfold and 21%. Four more cases have no calculated rate. Nearly all the rates are of silanes and germanes, and none is of Mo, W, Ru, Rh or Ir, nor of an exchange between centres, a silylation, an addition to an oxo or a transfer of O.", "In 47 random cases with a rate, most of them small, a separate search from other random starts gave one over ten times higher in 1 (2%), by 300,000 times, and over ten times lower in 2.", "DFT refines only the potential's lowest saddle for a stage, unless that fails. "], "molecules": {"Co(tmeda)Cl2": {"spin": "quartet", "reacting_bonds": ["C–H 1.11 Å, order 0.93"], "charges_e": ["Co +0.26", "C -0.02"], "dipole_D": 8.75, "symmetry_number": 2}, "NH2": {"spin": "doublet", "dipole_D": 1.95, "symmetry_number": 2}, "Co(CH3N(CH3)CH2CHN(CH3)CH3)Cl2": {"spin": "triplet", "other_spins_over_it_kJ_mol": {"quintet": {"ωB97M-V": 20.2, "PW6B95-D3(BJ)": 35.6, "PBE0-D3(BJ)": 27.9, "r²SCAN-D4": 43.1}}, "charges_e": ["Co +0.24"], "dipole_D": 6.86, "symmetry_number": 1}, "NH3": {"spin": "singlet", "reacting_bonds": ["N–H 1.01 Å, order 1.00"], "charges_e": ["N -0.33"], "dipole_D": 1.7, "symmetry_number": 3}}, "reaction_enthalpy_at_298_K_kJ_mol": {"ωB97M-V": -51.0, "PW6B95-D3(BJ)": -71.6, "PBE0-D3(BJ)": -62.4, "r²SCAN-D4": -78.5, "range": "27.5 kJ/mol, 42% of their mean size", "signs": "agree"}, "of_which_zero_point_kJ_mol": 3.7, "reaction_entropy_at_298_K_J_mol_K": 16.2, "ωB97M-V_reaction_free_energy_at_1_bar_kJ_mol": {"100 °C": -56.7, "200 °C": -57.9, "300 °C": -59.0, "400 °C": -60.1}, "paths": [{"whole_spin": "triplet", "tries": 208, "path": "The lowest that one search found. A lower one may exist.", "another_search": "Those tries were in two searches, and the other's path is 1.1 powers of ten slower at 300 °C in ωB97M-V.", "stages": [{"imaginary_mode_cm-1": "429i", "enthalpy_over_the_free_reactants_at_298_K_kJ_mol": {"ωB97M-V": 2.8, "PW6B95-D3(BJ)": -17.2, "PBE0-D3(BJ)": -22.8, "r²SCAN-D4": -40.6, "range": "43.4 kJ/mol, 208% of their mean size", "signs": "differ"}, "of_which_zero_point_kJ_mol": 1.9, "entropy_at_298_K_J_mol_K": -148.4, "parting": ["C–H 1.19 Å, order 0.72"], "forming": ["N–H 1.61 Å, order 0.26"], "other_bonds_between_the_two": ["Co–N 2.02 Å, order 0.44"], "charge_on_the_first_reactants_atoms_e": -0.09, "spin_on_them": 2.53, "structure_Å": "Co 0.00 0.00 0.00; C -4.68 0.78 -2.69; H -5.02 1.06 -3.69; H -5.40 1.16 -1.96; H -4.66 -0.33 -2.62; N -3.37 1.36 -2.44; C -2.41 1.02 -3.49; H -2.30 -0.08 -3.57; H -2.76 1.40 -4.45; H -1.42 1.43 -3.28; C -2.91 1.21 -1.11; H -2.44 0.13 -0.96; H -3.77 1.24 -0.42; C -1.83 2.21 -0.70; H -1.13 2.37 -1.53; H -2.32 3.18 -0.48; N -1.03 1.79 0.46; C 0.03 2.78 0.73; H 0.65 2.43 1.56; H -0.41 3.77 0.98; H 0.66 2.88 -0.17; C -1.85 1.60 1.66; H -2.58 0.79 1.51; H -1.20 1.31 2.50; H -2.40 2.53 1.92; Cl 0.83 -0.65 1.94; Cl 0.99 0.53 -1.94; N -1.52 -1.16 -0.66; H -2.17 -1.72 -0.10; H -1.47 -1.55 -1.60"}], "lowest_complexes_found": [{"what": "the products' complex", "enthalpy_over_the_free_reactants_at_298_K_kJ_mol": {"ωB97M-V": -119.1, "PW6B95-D3(BJ)": -132.9, "PBE0-D3(BJ)": -126.8, "r²SCAN-D4": -136.1, "range": "17.0 kJ/mol, 13% of their mean size", "signs": "agree"}, "entropy_at_298_K_J_mol_K": -121.7, "parting": ["C–H 4.99 Å, order 0.00"], "forming": ["N–H 1.01 Å, order 0.98"], "other_bonds_between_the_two": ["Co–N 2.18 Å, order 0.35"], "charge_on_the_first_reactants_atoms_e": -0.06, "spin_on_them": 1.96}, {"what": "the reactants' complex", "enthalpy_over_the_free_reactants_at_298_K_kJ_mol": {"signs": "agree"}, "entropy_at_298_K_J_mol_K": -180.1, "parting": ["C–H 1.10 Å, order 0.91"], "forming": ["N–H 2.76 Å, order 0.00"], "other_bonds_between_the_two": ["Co–N 1.81 Å, order 1.08"], "charge_on_the_first_reactants_atoms_e": 0.13, "spin_on_them": 1.8}]}], "rates": {"°C": [100, 200, 300, 400], "log10_rate_constant_cm3_per_molecule_and_s": {"ωB97M-V": [-14.6, -14.4, -14.2, -14.1], "PW6B95-D3(BJ)": [-11.8, -12.2, -12.4, -12.6], "PBE0-D3(BJ)": [-11.0, -11.6, -11.9, -12.1], "r²SCAN-D4": [-9.3, -9.8, -10.3, -10.8], "range": [5.3, 4.6, 3.9, 3.3]}, "ωB97M-V_log10_chance_per_collision": [-5.3, -5.2, -5.1, -5.0], "ωB97M-V_limited_at_300_°C_by": "a saddle", "ωB97M-V_tunnelling_factor_at_the_highest_saddle": [1.1, 1.1, 1.1, 1.0]}, "doubts": ["Some of these results are doubtful; see the notes after them."], "notes_on_the_results": {"doubts": ["Co(CH3N(CH3)CH2CHN(CH3)CH3)Cl2 mixes spins (⟨S²⟩ is 2.60 in ωB97M-V, for 2), so one determinant describes it poorly, and nothing was projected out.", "The triplet saddle mixes spins (⟨S²⟩ is 2.98 in ωB97M-V, for 2), so one determinant describes it poorly, and nothing was projected out.", "A complex mixes spins (⟨S²⟩ is 2.73 in ωB97M-V, for 2), so one determinant describes it poorly, and nothing was projected out."]}, "run_times": ["search over shapes, conformers and spins, with the learned potential OrbMol-v2, 2 runs (26 to 27 atoms): 89 to 149 s each on 16 vCPUs (AMD EPYC).", "ωB97X-D3(BJ) relaxations and vibrations, and single points in four functionals, in PySCF, 2 runs (26 to 27 atoms): 9,839 to 15,200 s each on 16 vCPUs (AMD EPYC).", "search over shapes, conformers and spins, with the learned potential OrbMol-v2, 2 runs (3 to 4 atoms): 9 to 12 s each on 4 vCPUs (AMD EPYC).", "ωB97X-D3(BJ) relaxations and vibrations, and single points in four functionals, in PySCF, 2 runs (3 to 4 atoms): 12 to 16 s each on 4 vCPUs (AMD EPYC).", "search for a reaction's path, with the learned potential OrbMol-v2, 2 runs (30 atoms): 1,645 to 1,951 s each on 16 vCPUs (AMD EPYC).", "ωB97X-D3(BJ) saddle search and vibrations, and single points in four functionals, in PySCF, 2 runs (30 atoms): 9,289 to 12,424 s each on 16 vCPUs (AMD EPYC, Intel Xeon).", "ωB97X-D3(BJ) relaxation of a complex, its vibrations, and single points in four functionals, in PySCF, 4 runs (30 atoms): 9,550 to 10,813 s each on 16 vCPUs (AMD EPYC, Intel Xeon)."]}